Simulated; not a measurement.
{"title": "Au dissolved in NbO-type WN", "series": ["Au in conducting nitrides, between the sites", "Au in conducting nitrides, on a metal's site", "Au in conducting nitrides, on a non-metal's site", "Guests in NbO-type WN, between the sites", "Guests in NbO-type WN, on the N site", "Guests in NbO-type WN, on the W site"], "method": "Plane-wave PAW DFT in our DFT code, in a neutral periodic cell of the ideal crystal, of fixed size, at 0 K, with no zero-point energy or spin–orbit coupling. The learned potential PET-OMat-S 1.0 proposed starting structures, and gives none of the values. r²SCAN relaxed them with quicker settings: a 2×2×2 k-mesh, a smearing of 0.2 eV, coarser grids, larger cores for a host's late metals, and plane waves that fade out around 390 eV. r²SCAN's energies are single points at those structures, on a 6×6×6 mesh (interpolated from a coarser one) with that cutoff at 510 eV and a search for lower electronic and magnetic states, and are extrapolated from a smearing of 0.1 eV to none. PBEsol, RPBE and optB86b-vdW gave single points on the coarse mesh, with spin only where r²SCAN has moments and with those structures stretched to each one's own lattice, and take r²SCAN's correction for the mesh.", "definitions": "A solution energy is that of putting one guest atom in the crystal, and is positive where that costs energy. The guest comes from face-centred cubic Au. A removed host atom goes to a reservoir at either of two limits. Each is where the host meets that pure element (body-centred cubic W; N₂ gas) or, if that comes first, where the other element's vacancies cost nothing. Each method has its own limits, which are named as in r²SCAN. These are outer bounds, which ignore antisites, the host's other compounds and any that the guest would form. A relaxation volume is by how much the defect would swell a free crystal, from the cell's pressure. The strain energy is roughly what that swelling would take off the solution energy, and hasn't been taken off. A route's highest saddle includes the making of any vacancy, and so is its activation energy in equilibrium, along its easiest direction. Routes and sites that aren't listed aren't compared, and may be lower.", "known_errors": "These solution energies haven't been checked against measurements. Interstitials' barriers in compounds haven't been checked against measurements. In tests, a final mesh 1.6 times as dense moved 9 solution energies by 0.03 eV on average (0.9% of their size, and 0.06 eV at most). Cells of twice the size moved 15 solution energies by 0.05 eV on average (1.4% of their size, and 0.19 eV at most). VASP in our DFT code's place moved 9 solution energies by 0.01 eV on average (0.3% of their size, and 0.03 eV at most).", "host": {"name": "NbO-type WN", "structure": "NbO type, which is rock salt with ordered vacancies on a quarter of both sites", "space_group": "Pm-3m (221)", "r²SCAN lattice constants, Å": [4.101, 4.101, 4.101], "r²SCAN bulk modulus, GPa": 371, "supercell": "96 sites, at least 11.6 Å from their images", "formation energy, eV per atom": {"r²SCAN": -0.48, "PBEsol": -0.55, "RPBE": -0.24, "optB86b-vdW": -0.54}, "r²SCAN mean Bader charges, e": {"W": 1.51, "N": -1.51}, "r²SCAN chemical potentials, in eV from the pure elements'": {"W-rich": {"W": 0.0, "N": -0.96}, "N-rich": {"W": -0.96, "N": 0.0}}}, "sites": {"on the W site": {"solution energy, eV": {"against pure W": {"r²SCAN": 5.24, "PBEsol": 5.13, "RPBE": 4.96, "optB86b-vdW": 5.1}, "W-rich": {"r²SCAN": 5.24, "PBEsol": 5.13, "RPBE": 4.96, "optB86b-vdW": 5.1}, "N-rich": {"r²SCAN": 4.28, "PBEsol": 4.04, "RPBE": 4.49, "optB86b-vdW": 4.02}}, "agreement": "r²SCAN, PBEsol, RPBE and optB86b-vdW put its value against pure W from 4.96 to 5.24 eV, a spread of 5% of r²SCAN's value.", "in r²SCAN": {"guest's nearest atoms' distances, Å": {"N": [2.17, 2.17, 2.2, 2.2]}, "guest's Bader charge, e": 0.2, "guest's Bader volume, Å³": 15.5, "guest's moment, μB": 0.0, "relaxation volume, Å³": 3.9, "those distances in the perfect crystal, Å": {"N": [2.05, 2.05, 2.05, 2.05]}, "guest's distance from the site, Å": 0.0, "largest move of a host atom, Å": 0.15, "strain energy of the fixed cell, eV": 0.02, "atoms around the guest (x y z from it, Å)": "N 2.17 0.00 0.00; N -2.17 0.00 0.00; N 0.00 0.00 2.20; N 0.00 0.00 -2.20; W -2.11 -2.00 0.00; W 2.11 2.00 0.00; W -2.11 2.00 0.00; W 2.11 -2.00 0.00; W 0.00 2.00 -2.12; W 0.00 2.00 2.12; W 0.00 -2.01 -2.12; W 0.00 -2.01 2.13"}}, "on the N site": {"solution energy, eV": {"against pure N": {"r²SCAN": 5.51, "PBEsol": 5.43, "RPBE": 4.89, "optB86b-vdW": 5.45}, "W-rich": {"r²SCAN": 4.55, "PBEsol": 4.34, "RPBE": 4.42, "optB86b-vdW": 4.37}, "N-rich": {"r²SCAN": 5.51, "PBEsol": 5.43, "RPBE": 4.89, "optB86b-vdW": 5.45}}, "agreement": "r²SCAN, PBEsol, RPBE and optB86b-vdW put its value against pure N from 4.89 to 5.51 eV, a spread of 11% of r²SCAN's value.", "in r²SCAN": {"guest's nearest atoms' distances, Å": {"N": [2.37, 2.37, 2.37, 2.37, 3.04], "W": [2.55, 2.55, 2.55, 2.55]}, "guest's Bader charge, e": -0.47, "guest's Bader volume, Å³": 16.9, "guest's moment, μB": 0.0, "relaxation volume, Å³": 12.8, "those distances in the perfect crystal, Å": {"W": [2.05, 2.05, 2.05, 2.05]}, "guest's distance from the site, Å": 1.05, "largest move of a host atom, Å": 0.25, "strain energy of the fixed cell, eV": 0.17, "atoms around the guest (x y z from it, Å)": "N 0.00 -2.14 -1.01; N 2.14 0.00 -1.01; N -2.14 0.00 -1.01; N 0.00 2.14 -1.01; W 0.00 -2.28 1.14; W 2.28 0.00 1.14; W -2.28 0.00 1.14; W 0.00 2.28 1.14; N 0.00 0.00 -3.04; W 2.08 -2.08 -0.98; W -2.08 -2.08 -0.98; W 2.08 2.08 -0.98; W -2.08 2.08 -0.98"}}, "added, as an interstitial": {"solution energy, eV": {"r²SCAN": 5.36, "PBEsol": 5.19, "RPBE": 5.36, "optB86b-vdW": 5.14}, "agreement": "r²SCAN, PBEsol, RPBE and optB86b-vdW put it from 5.14 to 5.36 eV, a spread of 4% of r²SCAN's value.", "in r²SCAN": {"form": "The guest lies off the sites, 0.92 Å from the nearest. Empty or shared sites: W (0.9 Å from the guest), N (1.3 Å from the guest). An atom of W (2.5 Å from the guest) lies off the sites, 2.09 Å from an atom of N. An atom of N (2.6 Å from the guest) lies off the sites, 2.05 Å from an atom of W.", "guest's nearest atoms' distances, Å": {"N": [2.05, 2.57], "W": [2.53, 2.55]}, "guest's Bader charge, e": -0.29, "guest's Bader volume, Å³": 17.3, "guest's moment, μB": 0.0, "relaxation volume, Å³": 15.1, "atoms around the guest (x y z from it, Å)": "N 0.94 1.82 0.18; W -1.37 -0.35 -2.10; W -1.31 -2.18 0.21; N 0.83 -0.41 2.40; W 0.85 1.71 -1.89; N 0.80 -2.57 0.19; W -1.35 -0.36 2.31; N -1.24 1.67 -1.94; N 2.89 -0.41 0.19; W 0.83 1.79 2.19; N -1.23 1.67 2.27; W 0.82 -2.46 -1.83; W -3.32 -0.33 0.19; N -1.25 -2.46 -1.90; W 2.85 -0.41 -1.77; W 0.83 -2.58 2.20", "strain energy of the fixed cell, eV": 0.24}}}, "compared": {"W-rich": {"lowest of these sites": {"r²SCAN": "N site", "PBEsol": "N site", "RPBE": "N site", "optB86b-vdW": "N site"}, "each route's highest saddle over the guest on its lowest site, eV": {"as an interstitial": {"r²SCAN": 4.6, "PBEsol": 4.38, "RPBE": 4.33, "optB86b-vdW": 4.31}}}, "N-rich": {"lowest of these sites": {"r²SCAN": "W site", "PBEsol": "W site", "RPBE": "W site", "optB86b-vdW": "W site"}, "each route's highest saddle over the guest on its lowest site, eV": {"as an interstitial": {"r²SCAN": 4.87, "PBEsol": 4.68, "RPBE": 4.26, "optB86b-vdW": 4.66}}}}, "run_times": ["r²SCAN relaxation of the perfect supercell, in our DFT code (96 atoms): 46 s on 16 vCPUs (AMD EPYC).", "r²SCAN single points at the full cutoff, on the fine mesh with a search for lower electronic states, and on the coarse mesh, in our DFT code, 6 runs (96 to 97 atoms): 579 to 3,360 s each on 16 vCPUs (AMD EPYC, Intel Xeon).", "single points in PBEsol, RPBE, optB86b-vdW, in our DFT code, 4 runs (96 to 97 atoms): 85 to 344 s each on 8 vCPUs (AMD EPYC, Intel Xeon).", "relaxations of a reference crystal or molecule in each functional, in our DFT code, 8 runs (1 to 6 atoms): 8 to 22 s each on 8 vCPUs (AMD EPYC, Intel Xeon).", "a search for single sites' forms with the learned potential PET-OMat-S 1.0, which only proposes structures, 2 runs (96 atoms): 40 to 47 s each on 4 vCPUs (AMD EPYC).", "r²SCAN relaxations of one site, in our DFT code, 2 runs (96 atoms): 41 to 55 s each on 8 vCPUs (AMD EPYC).", "a search for forms and paths with the learned potential PET-OMat-S 1.0, which only proposes structures, 2 runs (97 atoms): 1,161 to 1,188 s each on 8 vCPUs (Intel Xeon).", "a stretch of the search for the lowest path, which is many r²SCAN relaxations and elastic bands, in our DFT code, 3 runs (97 atoms): 972 to 2,762 s each on 16 vCPUs (AMD EPYC, Intel Xeon).", "a search for forms and paths with the learned potential PET-MAD-S 1.6, which only proposes structures (97 atoms): 3,121 s on 8 vCPUs (AMD EPYC)."]}